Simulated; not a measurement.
{"title": "Diffusion of Cr through W₂C, as an interstitial", "series": ["Cr in conducting carbides, between the sites", "Guests in W₂C, between the sites"], "method": "Plane-wave PAW DFT in our DFT code, in a neutral periodic cell of the ideal crystal, of fixed size, at 0 K, with no zero-point energy or spin–orbit coupling. The learned potential PET-OMat-S 1.0 proposed starting structures, and gives none of the values. r²SCAN relaxed them with quicker settings: a 2×2×2 k-mesh, a smearing of 0.2 eV, coarser grids, larger cores for a host's late metals, and plane waves that fade out around 390 eV. r²SCAN's energies are single points at those structures, on a 6×6×6 mesh (interpolated from a coarser one) with that cutoff at 510 eV and a search for lower electronic and magnetic states, and are extrapolated from a smearing of 0.1 eV to none. PBEsol, RPBE and optB86b-vdW gave single points on the coarse mesh, with spin only where r²SCAN has moments and with those structures stretched to each one's own lattice, and take r²SCAN's correction for the mesh.", "search": "The potential found 21 forms and tried 76 paths between them. r²SCAN then made 22 relaxations, screened the saddles that could matter by single points, and made 7 climbing-image elastic bands, from bent starts. No saddle's vibrations were calculated. The search lets the guest push out a host atom that stays near, but adds no other defect to the ideal crystal. This is diffusion through the perfect lattice, while in a real film grain boundaries are often much faster.", "definitions": "The migration barrier is the highest saddle of the lowest path found on which the guest can travel without end, over the defect's lowest form. The highest saddle over the guest's own element is the solution energy plus the barrier. The guest comes from body-centred cubic Cr, begun antiferromagnetic, whose atoms' moments, in μB, are 2.5 in r²SCAN, 0.0 in PBEsol, 1.4 in RPBE and 0.8 in optB86b-vdW. The host's formation energy takes its carbon from diamond. A relaxation volume is by how much the defect would swell the crystal at a fixed shape (which the bulk modulus also assumes), and directions are on the conventional cell's three axes.", "known_errors": "Interstitials' barriers in compounds haven't been checked against measurements. In tests, a final mesh 1.6 times as dense moved 9 barriers by 0.01 eV on average (0.4% of their size, and 0.03 eV at most), and 21 vacancies' formation energies by 0.03 eV on average (1.4% of their size, and 0.13 eV at most). Cells of twice the size moved 14 barriers by 0.09 eV on average (3.0% of their size, and 0.39 eV at most), and 12 vacancies' formation energies by 0.07 eV on average (2.3% of their size, and 0.29 eV at most). VASP in our DFT code's place moved 7 barriers by 0.01 eV on average (0.3% of their size, and 0.02 eV at most), and 4 vacancies' formation energies by 0.01 eV on average (0.3% of their size, and 0.02 eV at most). The search can miss a lower path or form. Of 53 routes that a test searched again, twice as hard and with other potentials, 4 ended with a saddle or a resting form over 0.1 eV lower, and 2 with one that much higher, by up to 23% of the barrier. ", "host": {"name": "W₂C", "structure": "ε-Fe₂N type, a hexagonal metal with half its octahedral holes filled", "space_group": "P-31m (162)", "r²SCAN lattice constants, Å": [5.226, 5.226, 4.745], "r²SCAN bulk modulus, GPa": 352, "supercell": "108 sites, at least 11.48 Å from their images", "formation energy, eV per atom": {"r²SCAN": -0.03, "PBEsol": -0.08, "RPBE": -0.05, "optB86b-vdW": -0.07}, "r²SCAN mean Bader charges, e": {"W": 0.89, "C": -1.78}, "r²SCAN chemical potentials, in eV from the pure elements'": {"W-rich": {"W": 0.0, "C": -0.08}, "C-rich": {"W": -0.04, "C": 0.0}}}, "values": {"migration barrier, eV": {"r²SCAN": 1.15, "PBEsol": 1.17, "RPBE": 1.08, "optB86b-vdW": 1.12}, "solution energy, eV": {"r²SCAN": 4.33, "PBEsol": 4.06, "RPBE": 4.12, "optB86b-vdW": 3.9}, "highest saddle over the guest's own element, eV": {"r²SCAN": 5.48, "PBEsol": 5.22, "RPBE": 5.2, "optB86b-vdW": 5.02}, "directions": "That barrier is for travel within the (0 0 1) plane or any equivalent.", "migration barrier in all three dimensions, eV": {"r²SCAN": 1.7, "PBEsol": 1.85, "RPBE": 1.63, "optB86b-vdW": 1.76}, "agreement": "r²SCAN, PBEsol, RPBE and optB86b-vdW put the migration barrier from 1.08 to 1.17 eV, a spread of 8% of r²SCAN's value."}, "rates": {"about": "Each is log₁₀ of a rate in s⁻¹, as ν exp(−E/kT) with that functional's energy. ν is 2.9 THz, the frequency in a sine-shaped well of the limiting hop's r²SCAN height, length and mass. That leaves out the entropy and the number of equivalent hops, which can add two or more decades, and an error of 0.1 eV is 0.75 decades at 400 °C.", "one interstitial's passages over the highest saddle": {"100 °C": {"r²SCAN": -3.1, "PBEsol": -3.3, "RPBE": -2.1, "optB86b-vdW": -2.6}, "400 °C": {"r²SCAN": 3.9, "PBEsol": 3.7, "RPBE": 4.4, "optB86b-vdW": 4.1}, "800 °C": {"r²SCAN": 7.1, "PBEsol": 7.0, "RPBE": 7.4, "optB86b-vdW": 7.2}}}, "the lowest form, in r²SCAN": {"form": "The guest lies off the sites, 1.58 Å from the nearest.", "guest's nearest atoms' distances, Å": {"C": [2.13, 2.27, 2.29, 2.29], "W": [2.27, 2.36, 2.36, 2.63, 2.63, 2.73]}, "guest's Bader charge, e": 0.57, "guest's Bader volume, Å³": 9.0, "guest's moment, μB": 0.0, "relaxation volume, Å³": 11.1, "atoms around the guest (x y z from it, Å)": "C -0.27 0.47 2.06; C -0.29 0.51 -2.19; W 0.80 -1.38 1.62; C 2.14 -0.82 -0.01; C -0.36 -2.26 -0.01; W 1.70 0.81 -1.42; W -1.56 -1.06 -1.42; W 0.60 2.24 1.24; W -2.24 0.60 1.24; W -1.22 2.12 -1.21; W 1.37 -2.37 -1.17; C 2.33 2.18 0.02; C -3.05 -0.93 0.02; W 3.13 0.61 1.17; W -2.09 -2.40 1.17"}, "the highest saddle, in r²SCAN": {"on a hop in which": "the guest moves 1.69 Å and an atom of W moves 1.24 Å", "guest's nearest atoms' distances, Å": {"C": [2.13, 2.15, 2.72], "W": [2.28, 2.4, 2.46, 2.55, 2.72]}, "guest's Bader charge, e": 0.48, "guest's Bader volume, Å³": 9.9, "guest's moment, μB": 1.03, "relaxation volume, Å³": 13.0, "guest's moment in the other methods, μB": {"PBEsol": 0.0, "RPBE": 0.0, "optB86b-vdW": 0.0}, "atoms around the guest (x y z from it, Å)": "C -0.30 0.99 -1.86; C 2.08 -0.46 0.31; W 1.38 -0.53 -1.73; W -1.44 -0.50 1.85; W 1.39 0.99 1.78; W -2.23 1.03 -0.69; C -0.31 -1.94 -1.88; W 0.48 2.58 -0.71; W 1.35 -1.92 1.68; W -2.10 -1.96 -0.66; C -3.05 -0.49 0.50; C -0.41 1.03 2.95; W -1.26 2.47 1.67; W -1.31 -0.48 -2.99; W 3.18 1.19 -0.57"}, "path": {"about": "Energies here are r²SCAN's with the quicker settings, over form A, which is the lowest with the final ones. These hops can be repeated without end, and each round advances the guest by 2.61 Å along [1 0 0] on average.", "forms": {"A": {"energy, eV": 0.0, "form": "The guest lies off the sites, 1.58 Å from the nearest."}, "B": {"energy, eV": 0.36, "form": "The guest lies off the sites, 2.1 Å from the nearest."}, "C": {"energy, eV": 0.8, "form": "The guest lies off the sites, 0.78 Å from the nearest. Empty or shared site: W (0.8 Å from the guest). An atom of W (2.3 Å from the guest) lies off the sites, 2.12 Å from an atom of C."}}, "hops": [{"from": "B", "to": "C", "in which": "the guest moves 1.69 Å and an atom of W moves 1.24 Å", "top, eV": 1.13}, {"from": "C", "to": "B", "in which": "the guest moves 1.69 Å and an atom of W moves 1.24 Å", "top, eV": 1.13}]}, "run_times": ["r²SCAN relaxation of the perfect supercell, in our DFT code (108 atoms): 67 s on 16 vCPUs (AMD EPYC).", "r²SCAN single points at the full cutoff, on the fine mesh with a search for lower electronic states, and on the coarse mesh, in our DFT code (108 atoms): 672 s on 32 vCPUs (AMD EPYC).", "single points in PBEsol, RPBE, optB86b-vdW, in our DFT code (108 atoms): 160 s on 8 vCPUs (AMD EPYC).", "relaxations of a reference crystal or molecule in each functional, in our DFT code, 8 runs (1 to 9 atoms): 5 to 92 s each on 8 vCPUs (AMD EPYC).", "a search for forms and paths with the learned potential PET-OMat-S 1.0, which only proposes structures (109 atoms): 938 s on 8 vCPUs (Intel Xeon).", "a stretch of the search for the lowest path, which is many r²SCAN relaxations and elastic bands, in our DFT code (109 atoms): 802 s on one H100.", "r²SCAN single points at the full cutoff, on the fine mesh with a search for lower electronic states, and on the coarse mesh, in our DFT code, 4 runs (109 atoms): 31 to 48 s each on one H100.", "single points in PBEsol, RPBE, optB86b-vdW, in our DFT code (109 atoms): 56 s on one H100."]}